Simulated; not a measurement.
{"formula": "Ag3In2GaSe6", "space_group": "C2", "property": "Bader charges", "method": {"name": "r²SCAN+rVV10, with Bader's analysis of the density", "program": "our DFT code", "known_error": "In our tests on over 100 crystals, our DFT code's and VASP's mean charges of an element differed by 0.01 e in the median, and by about 0.3 e at most, in perchlorates, where our DFT code's match a calculation with all the electrons."}, "notes": ["A Bader charge is not an oxidation state: in a salt it's usually smaller, and in an alloy it also counts how the atoms share the space.", "Our own script averages the atoms' charges, and gives any maximum of the density on a bond between two like atoms of a non-metal or metalloid to those atoms.", "The remaining notes are on the crystal's structure and ground state.", "r²SCAN+rVV10 puts Cu's and Ag's filled d levels too high, so such a compound's gap is typically 0.6 to 1.1 eV too narrow, and can close."], "values": {"mean_charges_e": {"Ag": 0.33, "In": 1.14, "Ga": 1.09, "Se": -0.73}, "mean_basin_volumes_Å3": {"Ag": 23.7, "In": 21.0, "Ga": 14.8, "Se": 31.7}}, "structure": {"cell": {"a": 8.586, "b": 11.496, "c": 13.589, "beta": 108.41}, "sites": [["Ag", "2a", 0, 0, 0], ["Ag", "2b", 0, 0.2489, 0.5], ["Ag", "4c", 0.1601, 0.4937, 0.3293], ["Ag", "4c", 0.1684, 0.7439, 0.8438], ["In", "2a", 0, 0.4964, 0], ["In", "2b", 0, 0.7429, 0.5], ["In", "4c", 0.1592, 0.9952, 0.3285], ["Ga", "4c", 0.1662, 0.2471, 0.8321], ["Se", "4c", 0.0678, 0.1306, 0.1672], ["Se", "4c", 0.0849, 0.8653, 0.6687], ["Se", "4c", 0.0949, 0.3652, 0.677], ["Se", "4c", 0.1, 0.6273, 0.1642], ["Se", "4c", 0.2417, 0.3685, 0.9851], ["Se", "4c", 0.2496, 0.6159, 0.5017]], "relaxed_in": "r²SCAN+rVV10", "starting_structure": "a guess, made by putting other elements into another crystal's structure, and relaxing or resizing it with learned potentials"}, "ground_state": {"method": "r²SCAN+rVV10", "program": "our DFT code", "energy_above_hull_meV_per_atom": 2, "magnetic_order": "none"}, "run_times": {"this_property": ["Our DFT code, r²SCAN+rVV10 single point with Bader charges (24 atoms, 72 k-points): 56 s on 16 vCPUs (AMD EPYC)."]}}